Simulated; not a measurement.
{"formula": "La3Zn3Sn2", "space_group": "Cmcm", "property": "Bader charges", "method": {"name": "r²SCAN, with Bader's analysis of the density", "program": "our DFT code", "known_error": "In our tests on over 100 crystals, our DFT code's and VASP's mean charges of an element differed by 0.01 e in the median, and by about 0.3 e at most, in perchlorates, where our DFT code's match a calculation with all the electrons."}, "notes": ["Sites are numbered by element in the order of the structure's list, and are given only where an element's atoms differ by 0.05 e or more.", "A Bader charge is not an oxidation state: in a salt it's usually smaller, and in an alloy it also counts how the atoms share the space.", "Our own script averages the atoms' charges, and gives any maximum of the density on a bond between two like atoms of a non-metal or metalloid to those atoms.", "Electrons between the atoms, as in an electride, count as an atom's unless the density has a maximum there.", "The values leave out spin–orbit coupling."], "values": {"mean_charges_e": {"La": 1.43, "Zn": -0.64, "Sn": -1.18}, "charges_of_unlike_sites_e": {"La1": 1.37, "La2": 1.46, "Zn1": -0.87, "Zn2": -0.53}, "mean_basin_volumes_Å3": {"La": 26.0, "Zn": 24.5, "Sn": 33.6}}, "structure": {"cell": {"a": 4.468, "b": 11.946, "c": 16.401}, "sites": [["La", "4c", 0, 0.0654, 0.25], ["La", "8f", 0, 0.3594, 0.0941], ["Zn", "4c", 0, 0.7981, 0.25], ["Zn", "8f", 0, 0.0675, 0.0531], ["Sn", "8f", 0, 0.3452, 0.6145]], "relaxed_in": "r²SCAN", "starting_structure": "a guess, made by putting other elements into a known structure and scaling its cell"}, "ground_state": {"method": "r²SCAN", "program": "our DFT code", "energy_above_hull_meV_per_atom": 82, "magnetic_order": "none"}, "run_times": {"this_property": ["Our DFT code, r²SCAN single point with Bader charges (16 atoms, 216 k-points): 41 s on 16 vCPUs (Intel Xeon)."]}}